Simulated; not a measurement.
{"formula": "Ra2PbHfO6", "space_group": "Fm-3m", "property": "band gap", "method": {"name": "HSE06, without phonons or spin–orbit coupling, but for the values that name the coupling", "program": "dft", "known_error": "In our tests on 150 semiconductors to which it gave 1 to 4 eV, HSE06 missed the measured gap by 0.3 eV on average, and was up to about 1 eV too narrow in ionic ones."}, "notes": ["The change that spin–orbit coupling makes to the gap is from HSE06 made self-consistent with it.", "In our tests on 16 gaps under 4 eV, HSE06 with the coupling was 0.2 eV narrower than measured on average, and it can be 1 eV narrower in an ionic crystal.", "The remaining notes are on the crystal's structure and ground state.", "Nearly all the compounds of Ra from which the hull is built are copies of like elements' compounds, so a missing competing phase is likelier than usual."], "values": {"band_gap_eV": 3.47, "gap_type": "indirect", "valence_top_at": "L", "conduction_bottom_at": "Γ", "least_direct_gap_eV": 3.51, "least_direct_gap_at": "Γ", "band_gap_with_spin_orbit_eV": 3.4, "least_direct_gap_with_spin_orbit_eV": 3.54}, "structure": {"cell": {"a": 8.54}, "sites": [["Ra", "8c", 0.25, 0.25, 0.25], ["Pb", "4a", 0, 0, 0], ["Hf", "4b", 0.5, 0.5, 0.5], ["O", "24e", 0.2558, 0, 0]], "relaxed_in": "r²SCAN", "starting_structure": "a guess, made by putting other elements into another crystal's structure, with its cell estimated from like compounds, by learned potentials and a fit to DFT's volumes"}, "ground_state": {"method": "r²SCAN", "program": "dft", "energy_above_hull_meV_per_atom": 0, "band_gap_eV": 2.5, "band_gap_with_spin_orbit_eV": 2.51, "magnetic_order": "none"}, "run_times": {"this_property": ["HSE06 single point with band energies, 2 runs (10 atoms, bands at 1 k-point): 13 s (3×3×3 k-mesh) and 21 s (4×4×4 k-mesh) on 16 vCPUs (Intel Xeon).", "HSE06+SOC single point with band energies (10 atoms, 3×3×3 k-mesh, bands at 1 k-point): 2.6 min on 32 vCPUs (Intel Xeon).", "Together these used 93 vCPU-minutes."]}}